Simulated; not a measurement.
{"formula": "Zr3C2O", "space_group": "C2/m", "property": "plasma frequency and Fermi velocity", "method": {"name": "r²SCAN", "program": "The DFT code and BoltzTraP2 26.3.1", "known_error": "In our tests on 28 metals, its plasma frequencies missed the measured ones by 13% in the median and were mostly too high, most of all in the magnets Fe and FeSn, at 1.7 and 2.6 times the measured."}, "notes": ["BoltzTraP2 interpolated the bands from 1098 irreducible k-points. The sums over the Fermi surface are at 300 K, without spin–orbit coupling. The plasma frequency is Drude's, unscreened. All electrons are taken to have one mean free path λ, which isn't calculated. Correlations that make electrons heavier are left out."], "structure": {"cell": {"a": 5.722, "b": 9.909, "c": 5.741, "beta": 109.5}, "sites": [["Zr", "4i", 0.2619, 0, 0.7567], ["Zr", "8j", 0.2491, 0.3382, 0.7628], ["C", "2a", 0, 0, 0], ["C", "2d", 0, 0.5, 0.5], ["C", "4g", 0, 0.334, 0], ["O", "4h", 0, 0.1661, 0.5]], "relaxed_in": "r²SCAN", "starting_structure": "a guess, made by putting other elements into another crystal's structure, and relaxing or resizing it with learned potentials"}, "values": {"plasma_frequency_eV": 4.85, "rms_fermi_velocity_1e5_m_per_s": 6.55, "resistivity_times_mean_free_path_1e-16_ohm_m2": 14.3, "lowest_plasma_frequency_eV": 4.52, "highest_plasma_frequency_eV": 5.03, "resistivity_times_mean_free_path_along_best_axis_1e-16_ohm_m2": 13.4, "resistivity_times_mean_free_path_along_worst_axis_1e-16_ohm_m2": 16.3}, "ground_state": {"method": "r²SCAN", "program": "dft", "energy_above_hull_meV_per_atom": 0, "magnetic_order": "none"}, "notes_on_the_results": {"notes": ["The plasma frequency is 5.03 eV at 14° from the normal to the bc plane, 4.98 along b and 4.52 at 14° from c, with a root mean square of 4.85.", "The resistivity times λ is 13.4 × 10⁻¹⁶ Ω m² along b, 13.6 at 11° from the normal to the bc plane and 16.3 at 11° from c, with a harmonic mean of 14.3."]}, "run_times": {"this_property": ["r²SCAN single point with band energies, 5 runs (12 atoms, 288 k-points): from 12 s (bands at 150 k-points) to 22 s (bands at 1,098 k-points) on 16 vCPUs, summing to 74 s.", "BoltzTraP2, band interpolation and Boltzmann transport, 3 runs (12 atoms, 5 bands): from 7 s (150 irreducible k-points) to 12 s (1,098 irreducible k-points) on 4 vCPUs (AMD EPYC), summing to 26 s.", "Together these used 21 vCPU-minutes."]}}